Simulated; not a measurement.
{"formula": "AlCm3S6", "space_group": "Cmc2_1", "property": "Bader charges", "method": {"name": "r²SCAN, with Bader's analysis of the density", "program": "our DFT code", "known_error": "In our tests on over 100 crystals, our DFT code's and VASP's mean charges of an element differed by 0.01 e in the median, and by about 0.3 e at most, in perchlorates, where our DFT code's match a calculation with all the electrons."}, "notes": ["Sites are numbered by element in the order of the structure's list, and are given only where an element's atoms differ by 0.05 e or more.", "A Bader charge is not an oxidation state: in a salt it's usually smaller, and in an alloy it also counts how the atoms share the space.", "Our own script averages the atoms' charges, and gives any maximum of the density on a bond between two like atoms of a non-metal or metalloid to those atoms.", "The values leave out spin–orbit coupling.", "The remaining notes are on the crystal's structure and ground state.", "Nearly all the compounds of Cm from which the hull is built are copies of like elements' compounds, so a missing competing phase is likelier than usual.", "The gap in r²SCAN is typically 20 to 30% too narrow, by our tests.", "r²SCAN can choose the wrong magnetic order, or give one to a crystal that really has none."], "values": {"mean_charges_e": {"Al": 2.34, "Cm": 1.89, "S": -1.34}, "charges_of_unlike_sites_e": {"S1": -1.41, "S2": -1.41, "S3": -1.39, "S4": -1.21}, "mean_basin_volumes_Å3": {"Al": 5.3, "Cm": 19.7, "S": 29.3}}, "structure": {"cell": {"a": 10.878, "b": 13.503, "c": 6.552}, "sites": [["Al", "4a", 0, 0.199, 0], ["Cm", "4a", 0, 0.399, 0.3769], ["Cm", "8b", 0.1845, 0.1008, 0.4581], ["S", "4a", 0, 0.0427, 0.1331], ["S", "4a", 0, 0.217, 0.6586], ["S", "8b", 0.1623, 0.2642, 0.1661], ["S", "8b", 0.1619, 0.4735, 0.6678]], "relaxed_in": "r²SCAN", "starting_structure": "a guess, made by putting other elements into another crystal's structure, with its cell estimated from like compounds, by learned potentials and a fit to DFT's volumes"}, "ground_state": {"method": "r²SCAN", "program": "our DFT code", "energy_above_hull_meV_per_atom": 0, "magnetic_order": "antiferromagnetic"}, "run_times": {"this_property": ["Our DFT code, r²SCAN single point with Bader charges (40 atoms, 48 k-points, spin-polarised): 52 s on 16 vCPUs (AMD EPYC)."]}}